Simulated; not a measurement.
{"property": "how strain changes a point defect's energies", "host": "polar Hf0.5Zr0.5O2 with its cations ordered", "formula": "HfZrO4", "defect": "Sr on a site of Hf paired with Sr on a site of Hf", "symbol": "Sr_Hf–Sr_Hf", "method": "Plane-wave PAW DFT, in a supercell of 144 sites with one k-point away from Γ, Gaussian smearing of 0.01 eV and no symmetry, at 0 K and without vibrations, dispersion or spin–orbit coupling. Each charge starts from its own lowest site, structure and spin, which a search of many sites, rebonded shapes and random moves had found in r²SCAN and HSE06, without strain and with an older build. HSE06 relaxed the atoms to 0.005 eV/Å without strain, and to 0.01 at each strain of the series. DD-r²SCAN and r²SCAN each moved the atoms again, without strain. Each method has its own lattice and elastic constants, and its cutoff's middle is 510 eV in HSE06, 570 eV in DD-r²SCAN and 570 eV in r²SCAN. DD-r²SCAN is a dielectric-dependent global hybrid on r²SCAN, whose 20.5% of exact exchange is the inverse of r²SCAN's optical permittivity. Each relaxed cell was searched for lower electronic states. A strained one starts from the unstrained structure and magnetic order, so another form may come lower under strain. Dipoles come from the stress less the perfect supercell's, averaged over the defect's own symmetry. Charged formation energies have Kumagai and Oba's correction, with r²SCAN's static permittivity and its slope in the strain. Their dipoles take the band edge's own slope, in place of the program's estimated offset.", "known_error": "Against measurements, and as a share of their mean size, HSE06 missed the volumes of 12 dopants in Si, Ge, GaAs and diamond by 20% on average, the pressure shifts of 16 levels in Si, Ge, GaAs and InP by 19%, and the traceless dipoles of 6 defects in Si and diamond by 26%, with every clear sign right. Most of those levels' shifts are largely the band's own. No other host was checked, and so no oxide or nitride.", "definitions": "Strain and stress are positive in tension. The conventional cell's a lies along x and its b in the plane of x and y, and tensors are listed as xx, yy, zz, yz, xz and xy. The elastic dipole is minus the formation energy's slope in the strain, with the atoms' chemical potentials fixed. The relaxation volume is that energy's slope in the pressure, where 1 Å³ is 6.24 meV/GPa. It's the crystal's change of volume at a fixed number of sites. An atom's listed neighbours are only its nearest, and may leave out bonds that are over about a tenth longer. A charged defect's values depend on where its electrons go, and have the Fermi level tied to the valence band's top unless they name the conduction band. Where a strain splits either edge, dipoles and slopes take its mean, while the series takes the highest valence state and the lowest conduction one. Under biaxial strain the crystal is a film on the named plane with a free face, and under uniaxial stress a bar along the named direction with free sides, both by linear elasticity. The values hold only for the printed form and its copies under the host's symmetry. Any form on an unlike site or along an unlike bond wasn't strained, though it can lie close in energy and have slopes of the other sign.", "notes": ["By the search it can also take the charge -4, 0 and +1, at which it wasn't strained."], "host_crystal": {"space_group": "Pc", "a_b_c_Å": {"HSE06": [5.256, 5.046, 5.072], "DD-r²SCAN": [5.242, 5.034, 5.059], "r²SCAN": [5.265, 5.051, 5.078]}, "β_in_HSE06_degrees": 90.2, "volume_per_atom_Å3": {"HSE06": 11.21, "DD-r²SCAN": 11.13, "r²SCAN": 11.25}, "bulk_modulus_GPa": {"HSE06": 215, "DD-r²SCAN": 227, "r²SCAN": 214}, "elastic_constants_in_HSE06_GPa": {"C11": 370, "C12": 141, "C13": 105, "C22": 415, "C23": 132, "C25": 3, "C33": 406, "C35": 3, "C44": 95, "C46": -2, "C55": 88, "C66": 130}, "band_gap_eV": {"HSE06": 5.63, "DD-r²SCAN": 6.36, "r²SCAN": 4.47}, "gap_under_pressure_meV_per_GPa": {"HSE06": 10.9, "DD-r²SCAN": 13.5, "r²SCAN": 13.0}, "dipole_to_add_per_unit_charge_for_the_conduction_band_in_HSE06_eV": [-0.3, 3.6, 4.3, 0.0, 0.6, 0.0]}, "states": [{"charge": -2, "net_spin_μB": 0, "structure_in_HSE06": {"point_group_within_0.1_Å": "1", "in_words": "One Sr has 7 O at 2.22 to 2.55 Å and 1 O at 2.72 Å, and lies 0.42 Å from a site of Hf, which in the perfect crystal has 7 neighbours at a mean 2.15 Å. One Sr has 7 O at 2.33 to 2.52 Å, and lies 0.29 Å from a site of Hf, which in the perfect crystal has 7 neighbours at a mean 2.15 Å. The host's other largest moves are O by 0.80 Å, O by 0.38 Å, O by 0.35 Å and O by 0.34 Å.", "nearest_atoms_Å": ["Sr -1.41 -1.18 0.10", "Sr 1.41 1.18 -0.10", "O -1.99 0.68 -0.96", "O -2.67 -2.50 1.36", "O 0.70 -1.07 -0.88", "O 0.02 2.50 1.23", "O -0.40 -0.17 1.97", "O 3.40 0.25 -0.99", "O -2.80 -2.44 -1.44", "O 2.19 0.31 2.01", "O -0.13 2.50 -1.47", "O 0.21 -2.38 -1.29", "O 2.83 2.79 1.22", "O 2.75 2.84 -1.44", "O 0.19 -2.77 1.29", "O -3.09 0.33 1.62"]}, "Bader_charges_and_volumes_in_HSE06": "Sr +1.58 e and 13.6 Å³; Sr +1.61 e and 14.8 Å³; the perfect host's Hf +2.78 e and 9.7 Å³; the perfect host's O -1.38 e and 11.9 Å³; the perfect host's Zr +2.74 e and 9.8 Å³", "elastic_dipole_eV": {"HSE06": [31.6, 38.2, 41.7, -2.0, 0.3, -4.6], "DD-r²SCAN": [33.5, 39.6, 42.4, -2.2, -0.1, -4.9], "r²SCAN": [32.3, 37.9, 41.2, -2.0, -0.2, -4.7]}, "relaxation_volume_Å3": {"HSE06": 27.5, "DD-r²SCAN": 27.1, "r²SCAN": 27.7}, "relaxation_volume_with_the_Fermi_level_at_the_conduction_band_Å3": {"HSE06": 24.0, "DD-r²SCAN": 22.8, "r²SCAN": 23.5}, "slopes_of_the_formation_energy": {"meV_per_%_of_biaxial_strain": {"(0 0 1)": {"HSE06": -455, "DD-r²SCAN": -476, "r²SCAN": -454}}, "meV_per_%_of_strain_under_uniaxial_stress": {"[1 0 0]": {"HSE06": -138, "DD-r²SCAN": -142, "r²SCAN": -138}}}}], "agreement_of_the_methods": "Each of the defect's volumes and slopes has 3 methods. Of the 4 that aren't close to zero, they agree on every sign, and their range is a median 4% of the largest size.", "series_in_HSE06": {"hydrostatic_pressure": {"volume_change_%": [-1.5, 0.0, 1.5], "pressure_GPa": [3.38, 0.0, -3.06], "band_gap_eV": [5.668, 5.627, 5.598], "charge_-2": {"change_in_formation_energy_meV": [561, 0, -545], "mean_distance_from_Sr_to_its_6_nearest_O_Å": [2.319, 2.333, 2.348], "mean_distance_from_Sr_to_its_7_nearest_O_Å": [2.427, 2.442, 2.457]}}, "biaxial_strain_on_(0 0 1)": {"strain_%": [-2.0, -1.0, 0.0, 1.0, 2.0], "stress_GPa": [-10.21, -4.89, 0.0, 4.36, 8.01], "volume_change_per_unit_strain": 1.42, "band_gap_eV": [5.648, 5.638, 5.627, 5.625, 5.643], "rise_of_the_valence_top_beyond_its_mean_slope_meV": [0, -1, 0, -4, -19], "charge_-2": {"change_in_formation_energy_meV": [853, 445, 0, -452, -876], "mean_distance_from_Sr_to_its_6_nearest_O_Å": [2.312, 2.321, 2.333, 2.346, 2.359], "mean_distance_from_Sr_to_its_7_nearest_O_Å": [2.409, 2.425, 2.442, 2.458, 2.476]}}, "uniaxial_stress_along_[1 0 0]": {"strain_%": [-1.0, 0.0, 1.0], "stress_GPa": [-3.24, 0.0, 2.98], "volume_change_per_unit_strain": 0.55, "band_gap_eV": [5.607, 5.627, 5.648], "charge_-2": {"change_in_formation_energy_meV": [133, 0, -140], "mean_distance_from_Sr_to_its_6_nearest_O_Å": [2.328, 2.333, 2.339], "mean_distance_from_Sr_to_its_7_nearest_O_Å": [2.439, 2.442, 2.445]}}}, "run_times": ["HSE06 relaxation and search for lower states of the perfect supercell, in the DFT code (144 atoms): 38 s on one H100.", "HSE06 relaxation and search for lower states, in the DFT code (144 atoms): 43 s on one H100.", "HSE06 relaxations and searches for lower states under strain of the perfect supercell, in the DFT code, 2 runs (144 atoms): 71 to 140 s each on one H200.", "HSE06 relaxations and searches for lower states under strain of the perfect supercell, in the DFT code (144 atoms): 72 s on one H100.", "HSE06 relaxations and searches for lower states under strain, in the DFT code (144 atoms): 288 s on one H100.", "DD-r²SCAN relaxation and search for lower states of the perfect supercell, in the DFT code (144 atoms): 51 s on one H100.", "DD-r²SCAN relaxation and search for lower states, in the DFT code (144 atoms): 51 s on one H100.", "r²SCAN relaxation and search for lower states of the perfect supercell, in the DFT code (144 atoms): 185 s on 8 vCPUs (AMD EPYC).", "r²SCAN relaxation and search for lower states, in the DFT code (144 atoms): 405 s on 8 vCPUs (AMD EPYC 9755)."]}